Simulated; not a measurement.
{"title": "Diffusion of Mo through W₂C, as an interstitial", "series": ["Guests in W₂C, between the sites", "Mo in conducting carbides, between the sites"], "method": "Plane-wave PAW DFT in our DFT code, in a neutral periodic cell of the ideal crystal, of fixed size, at 0 K, with no zero-point energy or spin–orbit coupling. The learned potential PET-OMat-S 1.0 proposed starting structures, and gives none of the values. r²SCAN relaxed them with quicker settings: a 2×2×2 k-mesh, a smearing of 0.2 eV, coarser grids, larger cores for a host's late metals, and plane waves that fade out around 390 eV. r²SCAN's energies are single points at those structures, on a 6×6×6 mesh (interpolated from a coarser one) with that cutoff at 450 eV and a search for lower electronic and magnetic states, and are extrapolated from a smearing of 0.1 eV to none. PBEsol, RPBE and optB86b-vdW gave single points on the coarse mesh, with spin only where r²SCAN has moments and with those structures stretched to each one's own lattice, and take r²SCAN's correction for the mesh. HSE06 did likewise at r²SCAN's lattice, for r²SCAN's lowest form and highest saddle alone, though a hybrid on so coarse a mesh is unreliable in a conductor.", "search": "The potential found 28 forms and tried 98 paths between them. r²SCAN then made 23 relaxations, screened the saddles that could matter by single points, and made 10 climbing-image elastic bands, from bent starts. No saddle's vibrations were calculated. The search lets the guest push out a host atom that stays near, but adds no other defect to the ideal crystal. This is diffusion through the perfect lattice, while in a real film grain boundaries are often much faster.", "definitions": "The migration barrier is the highest saddle of the lowest path found on which the guest can travel without end, over the defect's lowest form. The highest saddle over the guest's own element is the solution energy plus the barrier. The guest comes from body-centred cubic Mo. The host's formation energy takes its carbon from diamond. A relaxation volume is by how much the defect would swell the crystal at a fixed shape (which the bulk modulus also assumes), and directions are on the conventional cell's three axes.", "known_errors": "Interstitials' barriers in compounds haven't been checked against measurements. In tests, a final mesh 1.6 times as dense moved 9 barriers by 0.01 eV on average (0.4% of their size, and 0.03 eV at most), and 21 vacancies' formation energies by 0.03 eV on average (1.4% of their size, and 0.13 eV at most). Cells of twice the size moved 14 barriers by 0.09 eV on average (3.0% of their size, and 0.39 eV at most), and 12 vacancies' formation energies by 0.07 eV on average (2.3% of their size, and 0.29 eV at most). VASP in our DFT code's place moved 7 barriers by 0.01 eV on average (0.3% of their size, and 0.02 eV at most), and 4 vacancies' formation energies by 0.01 eV on average (0.3% of their size, and 0.02 eV at most). The search can miss a lower path or form. Of 53 routes that a test searched again, twice as hard and with other potentials, 4 ended with a saddle or a resting form over 0.1 eV lower, and 2 with one that much higher, by up to 23% of the barrier. ", "host": {"name": "W₂C", "structure": "ε-Fe₂N type, a hexagonal metal with half its octahedral holes filled", "space_group": "P-31m (162)", "r²SCAN lattice constants, Å": [5.226, 5.226, 4.745], "r²SCAN bulk modulus, GPa": 352, "supercell": "108 sites, at least 11.48 Å from their images", "formation energy, eV per atom": {"r²SCAN": -0.03, "PBEsol": -0.08, "RPBE": -0.05, "optB86b-vdW": -0.07}, "r²SCAN mean Bader charges, e": {"W": 0.89, "C": -1.78}, "r²SCAN chemical potentials, in eV from the pure elements'": {"W-rich": {"W": 0.0, "C": -0.08}, "C-rich": {"W": -0.04, "C": 0.0}}}, "values": {"migration barrier, eV": {"r²SCAN": 0.87, "PBEsol": 0.96, "RPBE": 0.83, "optB86b-vdW": 0.89, "HSE06": 0.85}, "solution energy, eV": {"r²SCAN": 5.87, "PBEsol": 5.82, "RPBE": 5.78, "optB86b-vdW": 5.62}, "highest saddle over the guest's own element, eV": {"r²SCAN": 6.74, "PBEsol": 6.78, "RPBE": 6.61, "optB86b-vdW": 6.51}, "directions": "That barrier is for travel within the (0 0 1) plane or any equivalent.", "migration barrier in all three dimensions, eV": {"r²SCAN": 1.13, "PBEsol": 1.27, "RPBE": 1.13, "optB86b-vdW": 1.17}, "agreement": "r²SCAN, PBEsol, RPBE and optB86b-vdW put the migration barrier from 0.83 to 0.96 eV, a spread of 15% of r²SCAN's value."}, "rates": {"about": "Each is log₁₀ of a rate in s⁻¹, as ν exp(−E/kT) with that functional's energy. ν is 3.8 THz, the frequency in a sine-shaped well of the limiting hop's r²SCAN height, length and mass. That leaves out the entropy and the number of equivalent hops, which can add two or more decades, and an error of 0.1 eV is 0.75 decades at 400 °C.", "one interstitial's passages over the highest saddle": {"100 °C": {"r²SCAN": 0.9, "PBEsol": -0.4, "RPBE": 1.4, "optB86b-vdW": 0.6}, "400 °C": {"r²SCAN": 6.1, "PBEsol": 5.4, "RPBE": 6.4, "optB86b-vdW": 5.9}, "800 °C": {"r²SCAN": 8.5, "PBEsol": 8.0, "RPBE": 8.7, "optB86b-vdW": 8.4}}}, "the lowest form, in r²SCAN": {"form": "The guest lies off the sites, 1.59 Å from the nearest. Empty or shared site: W (1.6 Å from the guest). An atom of W (2.4 Å from the guest) lies off the sites, 2.25 Å from an atom of C.", "guest's nearest atoms' distances, Å": {"C": [2.18, 2.31, 2.34, 2.34], "W": [2.37, 2.45, 2.45, 2.7, 2.7, 2.76]}, "guest's Bader charge, e": 0.57, "guest's Bader volume, Å³": 12.1, "guest's moment, μB": 0.0, "relaxation volume, Å³": 16.1, "atoms around the guest (x y z from it, Å)": "C 0.28 0.48 -2.11; C 0.30 0.52 2.23; C -2.18 -0.85 0.01; C 0.35 -2.32 0.01; W -0.83 -1.44 -1.68; W -1.77 0.82 1.48; W 1.59 -1.12 1.48; W -0.62 2.29 -1.28; W 2.29 0.61 -1.28; W 1.24 2.14 1.23; W -1.39 -2.41 1.15; C -2.33 2.17 -0.02; C 3.04 -0.93 -0.02; W -3.11 0.60 -1.16; W 2.08 -2.40 -1.16"}, "the highest saddle, in r²SCAN": {"on a hop in which": "the guest moves 1.11 Å", "guest's nearest atoms' distances, Å": {"C": [2.26, 2.26], "W": [2.46, 2.46, 2.48, 2.48, 2.5, 2.5]}, "guest's Bader charge, e": 0.02, "guest's Bader volume, Å³": 14.2, "guest's moment, μB": 0.0, "relaxation volume, Å³": 20.2, "atoms around the guest (x y z from it, Å)": "C 0.00 0.07 2.25; C 0.00 0.07 -2.25; W -0.84 -1.81 1.45; W 0.84 -1.81 -1.45; W -2.03 0.29 -1.41; W 2.03 0.29 1.41; W -1.16 1.74 1.37; W 1.16 1.74 -1.37; C 0.00 -3.07 0.00; C -2.71 1.66 0.00; C 2.71 1.66 0.00"}, "path": {"about": "Energies here are r²SCAN's with the quicker settings, over form A, which is the lowest with the final ones. These hops can be repeated without end, and each round advances the guest by 2.61 Å along [1 0 0] on average.", "forms": {"A": {"energy, eV": 0.0, "form": "The guest lies off the sites, 1.59 Å from the nearest. Empty or shared site: W (1.6 Å from the guest). An atom of W (2.4 Å from the guest) lies off the sites, 2.25 Å from an atom of C."}, "B": {"energy, eV": 0.11, "form": "The guest lies off the sites, 0.81 Å from the nearest. Empty or shared site: W (0.8 Å from the guest). An atom of W (2.4 Å from the guest) lies off the sites, 2.17 Å from an atom of C."}, "C": {"energy, eV": 0.52, "form": "The guest lies off the sites, 1.7 Å from the nearest. Empty or shared sites: W (1.7 Å from the guest), W (1.7 Å from the guest). An atom of W (2.4 Å from the guest) lies off the sites, 2.04 Å from an atom of C. An atom of W (2.4 Å from the guest) lies off the sites, 2.04 Å from an atom of C."}}, "hops": [{"from": "B", "to": "C", "in which": "the guest moves 1.4 Å", "top, eV": 0.86}, {"from": "C", "to": "C", "in which": "the guest moves 1.11 Å", "top, eV": 0.87}, {"from": "C", "to": "B", "in which": "the guest moves 1.4 Å", "top, eV": 0.86}]}, "run_times": ["r²SCAN relaxation of the perfect supercell, in our DFT code (108 atoms): 67 s on 16 vCPUs (AMD EPYC).", "r²SCAN single points at the full cutoff, on the fine mesh with a search for lower electronic states, and on the coarse mesh, in our DFT code, 7 runs (108 to 109 atoms): 324 to 744 s each on 32 vCPUs (AMD EPYC, Intel Xeon).", "single points in PBEsol, RPBE, optB86b-vdW, in our DFT code, 2 runs (108 to 109 atoms): 104 to 1,307 s each on 8 vCPUs (AMD EPYC).", "relaxations of a reference crystal or molecule in each functional, in our DFT code, 8 runs (1 to 9 atoms): 5 to 50 s each on 8 vCPUs (AMD EPYC).", "a search for forms and paths with the learned potential PET-OMat-S 1.0, which only proposes structures (109 atoms): 1,197 s on 8 vCPUs (AMD EPYC).", "a stretch of the search for the lowest path, which is many r²SCAN relaxations and elastic bands, in our DFT code, 3 runs (109 atoms): 1,237 to 3,483 s each on 16 vCPUs (AMD EPYC).", "single points in HSE06, in our DFT code (109 atoms): 42 s on one H200."]}